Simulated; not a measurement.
{"material": "Pnma Sn₂S₃(001) on P-3m1 CaI₂(0001)", "family": "junctions of semiconductors and insulators", "design": {"substrate": "CaI2", "film": "Sn2S3", "fit": 1}, "method": "One abrupt interface between two stoichiometric slabs in vacuum, at 0 K, with the film strained to the substrate. Indices are on the axes of each space group's standard setting. Each crystal was relaxed beforehand in r²SCAN+rVV10 in VASP. The learned potential PET-MAD ranked its faces and endings, and with D3 chose the arrangement, and but for magnetic metals and some other magnets set the film's thinning and inner displacements and each slab's far face, which DFT holds as they are. r²SCAN+rVV10 in our DFT code (PAW, 480 eV, dipole correction) relaxed up to 6 Å on each side of the interface, and the same atoms of each slab alone, for up to three pairs of endings. The values are those of the pair with the highest work of separation less the cost of its two cuts, which is the potential's less what the bare slabs gain in DFT. Band edges are those of the unstrained bulk crystals in HSE06, plus any spin–orbit shift from r²SCAN in VASP, lined up by the atoms' potentials in each slab's middle, and followed to the interface along any field there.", "check_against_measurements": {"summary": "The valence offsets were compared with published measurements on 103 pairs, whatever face was measured, and the conduction offsets on 40, many of them derived from measured gaps. They were 0.91 and 0.93 eV off (root mean square). Half of the valence offsets were within 0.38 eV, but 19 missed by over 1 eV, and the worst by 3.9 eV. Sorted afterwards, those with a face that is said to be made neutral by a partly filled plane, or with a warning of a field, did no better than predicting no change, and those with a gap of over 6 eV were about 1.2 eV off. The work and the dipole are unchecked. About a fifth of the library was added after this comparison: most of its magnets, ordered alloys and semimetals, every crystal of over 24 atoms, and those with Pr, Nd or a noble gas.", "properties": {"valence offset": {"bar": "missed, with a mean error in a change of 0.92 eV, against a bar of 0.35 and 1.76 for predicting no change", "least_change_taken_as_resolved": "0.95 eV"}, "conduction offset": {"bar": "missed, with a mean error in a change of 0.70 eV, against a bar of 0.35 and 1.42 for predicting no change", "least_change_taken_as_resolved": "0.95 eV"}}}, "warnings": ["Nothing tests how far the two crystals would react in time, or whether this interface could be grown. Other faces, endings or oxygen contents can give very different values."], "substrate": {"formula": "CaI2", "space_group": "P-3m1", "lattice_lengths_A": [4.473, 4.473, 6.988], "face": "(0001)", "cells_in_the_ending": 1, "outer_planes_before_relaxing": "I, Ca at 1.8 Å", "on_the_relaxed_bare_face": "each element's outermost atom lies at a depth of 0.0 Å for I and 1.8 Å for Ca", "hse06_gap_eV": 4.28, "r2scan_rvv10_gap_without_spin_orbit_coupling_eV": 3.91, "spin_orbit_coupling_included": true, "bare_ionisation_energy_eV": 6.77, "bare_electron_affinity_eV": 2.49}, "film": {"formula": "Sn2S3", "space_group": "Pnma", "lattice_lengths_A": [8.954, 3.755, 14.103], "face": "(001)", "cells_in_the_ending": 1, "outer_planes_before_relaxing": "S, Sn at 0.6 Å, S at 1.5 Å, Sn at 2.3 Å", "on_the_relaxed_bare_face": "each element's outermost atom lies at a depth of 0.0 Å for S and 0.7 Å for Sn", "note": "The lattice lengths are the unstrained crystal's, and the bare levels the strained film's.", "hse06_gap_eV": 1.22, "r2scan_rvv10_gap_without_spin_orbit_coupling_eV": 0.81, "spin_orbit_coupling_included": true, "bare_ionisation_energy_eV": 5.63, "bare_electron_affinity_eV": 4.41}, "fit": "2 cells of Sn₂S₃(001) on 4 of CaI₂(0001), with [010] along [1-100], in 69.3 Å² and 116 atoms; the film is strained by +3.1% and −0.1% in the plane and −1.4% along its normal", "values": {"valence_offset_eV": 1.33, "conduction_offset_eV": -1.73, "work_of_separation_J_per_m2": 0.17, "shortest_distance_across_A": 3.7, "interface_dipole_eV": 0.19, "alignment": "straddling (type I), with the lower conduction edge in Sn₂S₃ and the higher valence edge in Sn₂S₃"}, "standard_errors": {}, "definitions": {"valence_offset_eV": "The film's valence edge less the substrate's.", "conduction_offset_eV": "The film's conduction edge less the substrate's.", "work_of_separation_J_per_m2": "The energy to part the interface into two relaxed slabs, with the film still strained.", "shortest_distance_across_A": "The shortest distance between an atom of the substrate and one of the film.", "interface_dipole_eV": "How far joining raises the film's levels against the substrate's, from where a common vacuum level puts them."}, "search": ["the learned potential PET-MAD, with D3's dispersion, relaxed 32 placings, and has a work of separation of 0.17 J/m² for this one", "CaI₂ ends, before relaxing and in one cell of its face, in I, Ca at 1.8 Å", "Sn₂S₃ ends, before relaxing and in one cell of its face, in S, Sn at 0.6 Å, S at 1.5 Å, Sn at 2.3 Å"], "other_endings": [], "bonding": "shortest distance across 3.70 Å (S–I, the film's atom first); contacts within 1.17 times their covalent radii and 0.7 Å of both atoms' shortest: none", "structure": {"cell_A": [[0.0, 7.747, 0.0], [-8.945, 0.0, 0.0], [0.0, 0.0, 60.48]], "symbols": "I Ca I I Ca I I Ca I I Ca I I Ca I I Ca I I Ca I I Ca I I Ca I I Ca I I Ca I I Ca I S Sn S Sn S S Sn S Sn S S Sn S Sn S S Sn S Sn S S Sn S Sn S S Sn S Sn S S Sn S Sn S S Sn S Sn S S Sn S Sn S S Sn S Sn S S Sn S Sn S S Sn S Sn S S Sn S Sn S S Sn S Sn S S Sn S Sn S S Sn S Sn S", "substrate_atoms": 36, "positions_from_the_learned_potential_A": [[-2.24, 1.29, 6.66], [-4.48, 7.74, 8.42], [-4.47, 2.58, 10.2], [-2.24, 1.29, 13.67], [-4.47, -0.0, 15.44], [-4.47, 2.58, 17.22], [-2.21, 1.27, 20.64], [-4.48, 0.0, 22.4], [-4.46, 2.59, 24.1], [-4.47, 5.16, 6.66], [-6.71, 3.87, 8.42], [-6.71, 6.46, 10.2], [-4.47, 5.16, 13.67], [-6.71, 3.87, 15.44], [-6.71, 6.46, 17.22], [-4.47, 5.18, 20.63], [-6.71, 3.91, 22.43], [-6.68, 6.47, 24.23], [-6.71, 1.29, 6.66], [-0.0, 7.74, 8.42], [-0.0, 2.58, 10.2], [-6.71, 1.29, 13.67], [0.0, 0.0, 15.44], [0.0, 2.58, 17.22], [-6.71, 1.32, 20.65], [-8.9, 0.02, 22.44], [-0.0, 2.61, 24.22], [-0.0, 5.16, 6.66], [-2.24, 3.87, 8.42], [-2.24, 6.46, 10.2], [-8.95, 5.16, 13.67], [-2.24, 3.87, 15.44], [-2.24, 6.46, 17.22], [-8.93, 5.19, 20.65], [-2.22, 3.86, 22.37], [-2.21, 6.45, 24.15], [-8.41, 4.51, 53.82], [-6.75, 6.44, 53.12], [-2.29, 6.45, 52.41], [-0.69, 4.51, 51.65], [-5.07, 4.51, 50.96], [-8.05, 6.45, 50.85], [-3.52, 6.45, 50.2], [-1.91, 4.51, 49.41], [-6.37, 4.53, 48.59], [-4.66, 6.44, 47.97], [-0.18, 6.45, 46.89], [-1.9, 4.53, 46.27], [-6.39, 4.51, 45.44], [-8.01, 6.46, 44.65], [-3.54, 6.44, 44.04], [-0.6, 4.52, 43.86], [-5.07, 4.51, 43.25], [-6.69, 6.45, 42.46], [-2.24, 6.44, 41.64], [-3.95, 4.52, 41.01], [-8.43, 4.51, 39.94], [-6.71, 6.44, 39.32], [-2.22, 6.45, 38.49], [-0.6, 4.51, 37.7], [-5.07, 4.51, 37.09], [-8.01, 6.44, 36.92], [-3.54, 6.46, 36.3], [-1.91, 4.51, 35.52], [-6.37, 4.53, 34.69], [-4.66, 6.44, 34.07], [-0.18, 6.45, 32.99], [-1.9, 4.53, 32.36], [-6.38, 4.51, 31.55], [-7.98, 6.45, 30.76], [-3.57, 6.45, 30.17], [-0.59, 4.51, 29.99], [-5.14, 4.52, 29.34], [-6.74, 6.45, 28.56], [-2.23, 6.45, 27.9], [-3.91, 4.53, 27.18], [-8.41, 0.63, 53.82], [-6.75, 2.57, 53.12], [-2.29, 2.57, 52.41], [-0.69, 0.64, 51.65], [-5.07, 0.64, 50.96], [-8.05, 2.57, 50.85], [-3.52, 2.57, 50.2], [-1.91, 0.63, 49.41], [-6.37, 0.65, 48.59], [-4.66, 2.57, 47.97], [-0.18, 2.57, 46.89], [-1.9, 0.65, 46.27], [-6.39, 0.63, 45.44], [-8.01, 2.58, 44.65], [-3.54, 2.57, 44.04], [-0.6, 0.64, 43.86], [-5.07, 0.63, 43.25], [-6.69, 2.58, 42.46], [-2.24, 2.56, 41.64], [-3.95, 0.64, 41.01], [-8.43, 0.64, 39.94], [-6.71, 2.56, 39.32], [-2.22, 2.58, 38.49], [-0.6, 0.63, 37.7], [-5.07, 0.64, 37.09], [-8.01, 2.57, 36.92], [-3.54, 2.58, 36.3], [-1.91, 0.63, 35.52], [-6.37, 0.65, 34.69], [-4.66, 2.57, 34.07], [-0.18, 2.57, 32.99], [-1.9, 0.65, 32.36], [-6.38, 0.64, 31.55], [-7.98, 2.57, 30.76], [-3.56, 2.58, 30.15], [-0.59, 0.64, 30.0], [-5.14, 0.64, 29.34], [-6.73, 2.58, 28.55], [-2.24, 2.57, 27.88], [-3.91, 0.62, 27.18]], "relaxed_positions_A": [[-2.24, 1.29, 6.66], [-4.48, 7.74, 8.42], [-4.47, 2.58, 10.2], [-2.24, 1.29, 13.67], [-4.47, 0.0, 15.44], [-4.47, 2.58, 17.22], [-2.2, 1.27, 20.64], [-4.48, 0.0, 22.39], [-4.47, 2.59, 24.08], [-4.47, 5.16, 6.66], [-6.71, 3.87, 8.42], [-6.71, 6.46, 10.2], [-4.47, 5.16, 13.67], [-6.71, 3.87, 15.44], [-6.71, 6.46, 17.22], [-4.47, 5.18, 20.62], [-6.71, 3.91, 22.42], [-6.68, 6.47, 24.22], [-6.71, 1.29, 6.66], [-0.0, 7.74, 8.42], [-0.0, 2.58, 10.2], [-6.71, 1.29, 13.67], [0.0, 0.0, 15.44], [0.0, 2.58, 17.22], [-6.72, 1.32, 20.64], [-8.91, 0.02, 22.44], [-0.01, 2.61, 24.22], [-0.0, 5.16, 6.66], [-2.24, 3.87, 8.42], [-2.24, 6.46, 10.2], [-8.95, 5.16, 13.67], [-2.24, 3.87, 15.44], [-2.24, 6.46, 17.22], [-8.93, 5.19, 20.64], [-2.22, 3.87, 22.36], [-2.22, 6.45, 24.15], [-8.4, 4.51, 53.85], [-6.74, 6.44, 53.14], [-2.28, 6.45, 52.43], [-0.68, 4.51, 51.67], [-5.06, 4.51, 50.98], [-8.04, 6.45, 50.87], [-3.51, 6.45, 50.22], [-1.9, 4.51, 49.44], [-6.36, 4.53, 48.62], [-4.65, 6.45, 47.99], [-0.17, 6.45, 46.91], [-1.88, 4.53, 46.29], [-6.38, 4.51, 45.46], [-8.0, 6.46, 44.67], [-3.53, 6.45, 44.06], [-0.59, 4.52, 43.89], [-5.06, 4.51, 43.27], [-6.68, 6.45, 42.49], [-2.23, 6.44, 41.66], [-3.94, 4.52, 41.04], [-8.42, 4.52, 39.96], [-6.7, 6.44, 39.34], [-2.21, 6.46, 38.51], [-0.59, 4.51, 37.73], [-5.06, 4.52, 37.12], [-8.0, 6.44, 36.94], [-3.53, 6.46, 36.32], [-1.9, 4.51, 35.54], [-6.36, 4.53, 34.72], [-4.65, 6.45, 34.09], [-0.17, 6.45, 33.01], [-1.88, 4.53, 32.39], [-6.38, 4.51, 31.57], [-7.99, 6.45, 30.78], [-3.57, 6.45, 30.18], [-0.6, 4.51, 30.0], [-5.13, 4.52, 29.35], [-6.74, 6.45, 28.57], [-2.23, 6.45, 27.91], [-3.91, 4.53, 27.18], [-8.4, 0.63, 53.85], [-6.74, 2.57, 53.14], [-2.28, 2.58, 52.43], [-0.68, 0.64, 51.67], [-5.06, 0.64, 50.98], [-8.04, 2.58, 50.87], [-3.51, 2.57, 50.22], [-1.9, 0.64, 49.44], [-6.36, 0.66, 48.62], [-4.65, 2.57, 47.99], [-0.17, 2.57, 46.91], [-1.88, 0.65, 46.29], [-6.38, 0.64, 45.46], [-8.0, 2.58, 44.67], [-3.53, 2.57, 44.06], [-0.59, 0.65, 43.89], [-5.06, 0.63, 43.27], [-6.68, 2.58, 42.49], [-2.23, 2.56, 41.66], [-3.94, 0.65, 41.04], [-8.42, 0.64, 39.96], [-6.7, 2.56, 39.34], [-2.21, 2.58, 38.51], [-0.59, 0.63, 37.73], [-5.06, 0.64, 37.12], [-8.0, 2.57, 36.94], [-3.53, 2.58, 36.32], [-1.9, 0.64, 35.54], [-6.36, 0.66, 34.72], [-4.65, 2.57, 34.09], [-0.17, 2.57, 33.01], [-1.88, 0.65, 32.39], [-6.38, 0.64, 31.57], [-7.99, 2.58, 30.77], [-3.56, 2.58, 30.15], [-0.6, 0.64, 30.0], [-5.13, 0.64, 29.34], [-6.73, 2.58, 28.56], [-2.25, 2.58, 27.87], [-3.91, 0.62, 27.18]], "largest_force_eV_per_A": 0.014}, "run_times": ["structure search with the learned potential PET-MAD and D3 (116 atoms): 391 s on 16 vCPUs (AMD EPYC).", "r²SCAN+rVV10 potentials and edges of a bulk crystal in our DFT code, 2 runs (3 to 20 atoms): 3 to 20 s each on 16 vCPUs (AMD EPYC).", "HSE06 band edges of a bulk crystal in our DFT code (3 atoms): 5 s on 16 vCPUs (AMD EPYC).", "HSE06 band edges of a bulk crystal in our DFT code (20 atoms): 7 s on 60 vCPUs (AMD EPYC).", "r²SCAN+rVV10 relaxation of a slab in our DFT code, 3 runs (36 to 116 atoms): 18 to 238 s each on 16 vCPUs (AMD EPYC, Intel Xeon).", "r²SCAN+rVV10 single point of a slab in our DFT code, 3 runs (36 to 116 atoms): 16 to 338 s each on 16 vCPUs (AMD EPYC, Intel Xeon)."]}